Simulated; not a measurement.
{"formula": "Ti5RhPt2", "space_group": "P-4m2", "property": "Bader charges", "method": {"name": "r²SCAN, with Bader's analysis of the density", "program": "our DFT code", "known_error": "In our tests on over 100 crystals, our DFT code's and VASP's mean charges of an element differed by 0.01 e in the median, and by about 0.3 e at most, in perchlorates, where our DFT code's match a calculation with all the electrons."}, "notes": ["Sites are numbered by element in the order of the structure's list, and are given only where an element's atoms differ by 0.05 e or more.", "A Bader charge is not an oxidation state: in a salt it's usually smaller, and in an alloy it also counts how the atoms share the space.", "Our own script averages the atoms' charges, and gives any maximum of the density on a bond between two like atoms of a non-metal or metalloid to those atoms.", "Electrons between the atoms, as in an electride, count as an atom's unless the density has a maximum there.", "The values leave out spin–orbit coupling."], "structure": {"cell": {"a": 4.97, "c": 4.986}, "sites": [["Ti", "1a", 0, 0, 0], ["Ti", "4k", 0.2516, 0.5, 0.2642], ["Rh", "1d", 0, 0, 0.5], ["Pt", "2g", 0, 0.5, 0.7753]], "relaxed_in": "r²SCAN", "starting_structure": "a guess, made by putting other elements into another crystal's structure, and relaxing or resizing it with learned potentials"}, "values": {"mean_charges_e": {"Ti": 1.14, "Rh": -1.2, "Pt": -2.26}, "charges_of_unlike_sites_e": {"Ti1": 1.44, "Ti2": 1.07}, "mean_basin_volumes_Å3": {"Ti": 10.8, "Rh": 20.1, "Pt": 24.7}}, "ground_state": {"method": "r²SCAN", "program": "our DFT code", "energy_above_hull_meV_per_atom": 0, "magnetic_order": "none"}, "run_times": {"this_property": ["Our DFT code, r²SCAN single point with Bader charges (8 atoms, 686 k-points): 37 s on 4 vCPUs (AMD EPYC)."]}}